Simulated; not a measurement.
{"property": "segregation of a dopant, solute or vacancy to a planar fault", "host": "Ag", "host_structure": "fcc", "fault": "top of the slip by 1/6[1 1 -2] on (1 1 1)", "guest": "In on a site of Ag", "series": ["Guests on sites of Ag at the top of the slip by 1/6[1 1 -2] on (1 1 1) in fcc Ag"], "definition": "A segregation energy is that of the cell with the guest at a site, less that with it at the reference, 10.7 Å from the fault's middle. A negative one means that the fault binds the guest. The crystal has slipped by 0.52 of the vector, where its energy is highest, so a negative one lowers the barrier to slip.", "method": "r²SCAN, with plane waves and PAW, in a fixed periodic cell of 108 sites, in which the faults lie 21 Å apart and the guest 10.1 Å from its images. The learned potential PET-MAD, which knows no charge, relaxed 15 starts, with the guest or its neighbours pushed off each site. r²SCAN relaxed every atom, from each ideal site, keeping each start's symmetry, with each atomic plane's centre held sideways. The plane waves faded out smoothly about a cutoff of 420 eV, with Gaussian smearing of 0.2 eV, and energies are taken to zero width. It was relaxed on 4×4×1 k-points, and its energy is on 6×6×2. The DFT code's search for lower electronic states ran on each final structure, on the coarser mesh, and included magnetic ones. PBEsol and RPBE repeated the main sites as single points on r²SCAN's structures, at 330 and 330 eV. The structures were scaled by 0.988 for PBEsol and 1.026 for RPBE, which brings the pure host to that functional's own volume. There is no spin–orbit coupling, and no vibration or temperature. Neighbours are listed out to 3.54 Å, or to 1.22 times the nearest one's distance if that is more.", "known_errors": "These segregation energies haven't been checked against measurements. Wider or longer cells, or denser k-meshes, moved the energies of ten substitutional solutes in nonmagnetic elemental metals by 0.005 eV (5%) on average, and at most by 0.02. Larger cells weren't tried in compounds. A search with three times the starts and no symmetry changed one of 13 cases drawn at random, none of them an interstitial, by over 0.01 eV. That was Ni in TiN, by 0.06, which can leave its site in several directions. A metal's expansion is an estimate, corrected by the finer mesh's stress and a guessed stiffness, and can differ by 0.05 Å from its relaxed structure's.", "segregation_energy_on_the_site_nearest_the_fault's_middle_eV": {"r2SCAN": -0.024, "PBEsol": -0.043, "RPBE": -0.023}, "agreement": "The methods agree on the sign. They span 0.02, or 67% of their mean size.", "sites": [{"height_ang": -1.22, "segregation_energy_eV": {"r2SCAN": -0.024, "PBEsol": -0.043, "RPBE": -0.023}, "r2SCAN": {"without_the_guest": {"neighbours_ang": "2 Ag at 2.839, 9 Ag at 2.904, 1 Ag at 3.479, 1 Ag at 3.527", "bader_charge_e": 0.0}, "neighbours_ang": "2 Ag at 2.863, 2 Ag at 2.918, 4 Ag at 2.929, 3 Ag at 2.939, 1 Ag at 3.489, 1 Ag at 3.540", "move_off_the_site_ang": 0.01, "bader_charge_e": 0.45, "segregation_on_the_coarser_mesh_eV": -0.047}}, {"height_ang": -3.59, "segregation_energy_eV": {"r2SCAN": 0.004, "PBEsol": -0.005, "RPBE": 0.003}, "r2SCAN": {"without_the_guest": {"neighbours_ang": "12 Ag at 2.903", "bader_charge_e": 0.0}, "neighbours_ang": "6 Ag at 2.924, 6 Ag at 2.933", "move_off_the_site_ang": 0.01, "bader_charge_e": 0.46, "segregation_on_the_coarser_mesh_eV": -0.003}}, {"height_ang": -5.96, "segregation_energy_eV": {"r2SCAN": 0.005}, "r2SCAN": {"without_the_guest": {"neighbours_ang": "12 Ag at 2.903", "bader_charge_e": 0.0}, "neighbours_ang": "6 Ag at 2.924, 6 Ag at 2.933", "move_off_the_site_ang": 0.0, "bader_charge_e": 0.46, "segregation_on_the_coarser_mesh_eV": 0.01}}, {"height_ang": -8.33, "segregation_energy_eV": {"r2SCAN": 0.002}, "r2SCAN": {"without_the_guest": {"neighbours_ang": "12 Ag at 2.903", "bader_charge_e": 0.0}, "neighbours_ang": "6 Ag at 2.924, 6 Ag at 2.932", "move_off_the_site_ang": 0.0, "bader_charge_e": 0.46, "segregation_on_the_coarser_mesh_eV": 0.006}}, {"height_ang": -10.7, "role": "the reference", "stands_at_eV": 0.0, "r2SCAN": {"without_the_guest": {"neighbours_ang": "12 Ag at 2.903", "bader_charge_e": 0.0}, "neighbours_ang": "6 Ag at 2.924, 6 Ag at 2.933", "move_off_the_site_ang": 0.0, "bader_charge_e": 0.46}}], "change_in_the_fault's_energy_for_each_percent_of_those_sites_mJ_per_m2": {"about": "It's an estimate for dilute guests spread at random, with no segregation. One part sums the energies on the 6 atomic planes of Ag nearest the fault, and is uncertain by about 0.7, from the reference alone. The other is from the fault's own stress, as each per cent changes the lattice by +0.08%, taken as alike along all axes.", "r2SCAN": -0.1, "its_parts": {"from_the_sites": -0.7, "from_the_lattice": 0.6}}, "relaxation_volume_at_the_reference_from_the_cell's_pressure_r2SCAN_ang3": 4.2, "clean_fault_r2SCAN": {"energy_mJ_per_m2": 103, "expansion_along_the_normal_ang": 0.07, "volume_for_each_site_ang3": 17.36}, "perfect_crystal_r2SCAN": {"space_group": "Fm-3m (225)", "unstrained_cell_to_which_the_indices_refer": {"a_ang": 4.105, "b_ang": 4.105, "c_ang": 4.105, "alpha": 90.0, "beta": 90.0, "gamma": 90.0}, "bulk_modulus_at_fixed_shape_and_sites_GPa": 103}, "structures_r2SCAN": {"about": "The atoms are those nearest the guest, in Å from it, with z along the fault's normal.", "cell_ang": [[8.708, -5.028, 0.0], [0.0, 10.055, 0.0], [0.755, 0.436, 21.407]], "at_a_height_of_-1.22_ang": ["In 0.000 0.000 0.000", "Ag 0.762 -1.249 2.461", "Ag -0.701 1.284 2.461", "Ag 1.462 -2.526 -0.007", "Ag -1.457 2.529 -0.007", "Ag -1.467 -2.534 -0.011", "Ag -2.928 -0.003 -0.011", "Ag 1.467 2.536 -0.011", "Ag 2.929 0.003 -0.011", "Ag -1.461 -0.843 -2.404", "Ag 1.464 -0.842 -2.406", "Ag 0.002 1.689 -2.406", "Ag -2.155 -1.244 2.445", "Ag 2.216 1.280 2.446", "Ag 0.001 -3.354 -2.391", "Ag -2.904 1.678 -2.391", "Ag 2.907 1.678 -2.391", "Ag -0.697 -3.757 2.437", "Ag -3.602 1.275 2.437", "Ag 3.662 -1.240 2.440", "Ag 0.757 3.792 2.440", "Ag -0.697 -0.402 4.817", "Ag 2.208 -3.756 2.439", "Ag -2.148 3.790 2.439", "Ag 0.002 -5.026 -0.009", "Ag -4.351 2.515 -0.009", "Ag -4.354 -2.514 -0.012", "Ag 2.907 -3.353 -2.387", "Ag -1.450 4.194 -2.387", "Ag -4.358 -0.839 -2.390"], "at_the_reference": ["In 0.000 0.000 0.000", "Ag 1.462 2.532 0.000", "Ag 2.924 0.000 0.000", "Ag -1.462 -2.532 0.000", "Ag 1.462 -2.532 0.000", "Ag -2.924 0.000 0.000", "Ag -1.462 2.532 0.000", "Ag 1.462 0.844 2.397", "Ag -1.462 -0.844 -2.397", "Ag 0.000 -1.689 2.397", "Ag 1.463 -0.844 -2.397", "Ag -1.463 0.844 2.397", "Ag 0.000 1.689 -2.397", "Ag 2.906 1.678 -2.382", "Ag -2.906 -1.678 2.382", "Ag 0.000 -3.355 -2.381", "Ag 2.905 -1.677 2.381", "Ag -2.905 1.677 -2.381", "Ag 0.000 3.355 2.381", "Ag 4.354 2.514 0.000", "Ag 0.000 5.028 0.000", "Ag -4.354 2.514 0.000", "Ag 2.907 3.354 2.377", "Ag -4.358 -0.840 -2.377", "Ag 4.358 0.840 2.377", "Ag -2.907 -3.354 -2.377", "Ag 1.452 -4.194 2.377", "Ag 2.906 -3.354 -2.377", "Ag -2.906 3.354 2.377", "Ag -1.452 4.194 -2.377"]}, "run_times": ["r²SCAN relaxation of the perfect crystal, in the DFT code (1 atoms): 11 s on 8 vCPUs (AMD EPYC).", "r²SCAN single points of the perfect crystal, in the DFT code (9 atoms): 43 s on 8 vCPUs (AMD EPYC).", "r²SCAN relaxations and single points along a slip, in the DFT code, 2 runs (9 atoms): 97 to 761 s each on 16 vCPUs (AMD EPYC).", "a search of a guest's sites and forms on the learned potential PET-MAD (108 atoms): 45 s on 16 vCPUs (AMD EPYC).", "r²SCAN runs of the wide cell without a guest, in the DFT code, 2 runs (108 atoms): 87 to 490 s each on 16 vCPUs (AMD EPYC, Intel Xeon 6975P-C).", "r²SCAN relaxation and single point of a guest at one site, in the DFT code, 5 runs (108 atoms): 775 to 1,723 s each on 16 vCPUs (AMD EPYC, AMD EPYC 9755, Intel Xeon 6975P-C).", "PBEsol search for the perfect crystal's volume, in the DFT code (1 atoms): 5 s on 8 vCPUs (AMD EPYC).", "PBEsol single points on r²SCAN's structures, in the DFT code, 3 runs (108 atoms): 468 to 675 s each on 16 vCPUs (AMD EPYC 9755, Intel Xeon, Intel Xeon 6975P-C).", "RPBE search for the perfect crystal's volume, in the DFT code (1 atoms): 6 s on 8 vCPUs (AMD EPYC).", "RPBE single points on r²SCAN's structures, in the DFT code, 3 runs (108 atoms): 440 to 603 s each on 16 vCPUs (AMD EPYC 9755, Intel Xeon)."]}